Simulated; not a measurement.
{"film": "amorphous InGaZnO₄", "defect": "an oxygen vacancy", "series": "Oxygen vacancies in amorphous InGaZnO₄, from site to site", "method": "Plane-wave PAW DFT in our DFT code, at the one k-point (¼, ¼, ¼) and at the film's own fixed lattice. r²SCAN found the structures, with the middle of a smooth cutoff at 330 eV in the searches and then at 540 eV. HSE06, DD-PBE0 and HISS are single points at those structures, at 510 eV. DD-PBE0 has 1/ε∞ = 0.276 of exact exchange, by the film's calculated ε∞, and HISS is a double range-separated hybrid. An even number of electrons was relaxed without spin, and then tested for a lower magnetic state in r²SCAN, but in the hybrids only at saddles with a narrow gap. \"HSE06, relaxed\" is no single point, but has each structure converged again in HSE06. At each charge DFT relaxed starting structures about the site, and for a full shell that stayed there a learned potential proposed more. The lowest form at the site was taken, which needn't be the lowest in the cell. Where hops were searched, it then settled, step by step, into any lower minimum that it reaches with its electrons kept, either over less than 0.2 eV or, if that minimum is no hop away, by a way no higher than its lowest hop. Values are for the settled form unless they say otherwise. A vacancy lies at that O site of the perfect film which is left over when all O are matched to those by the least movement, so it can move while trapped electrons stay on some of the same metals. An ionised one often settles at another site, and its main level then includes that move. Annealing, which wasn't done, would let an ionised one find lower sites and the glass close up further about it, and so raise its levels. A hop moves an O or H by over 1.5 Å to another site, or changes what an H is bonded to. It keeps any trapped electrons at every minimum and saddle on its way, and in r²SCAN has a barrier back of at least 0.15 eV. Its barrier is r²SCAN's highest saddle over the start, with no zero-point energy or correction for images. Where it has several, those within 0.1 eV of that one were tested too, and some lower ones, as where its prefactor is large. Its rate adds the waiting time over any of them that lengthens the wait by a quarter or more in some method. An untested one may still be the slowest. A rate is along that one way, and counts no time in any minimum but the start. A hop's end may fall further. A single hop may be undone, so these aren't the activation energies of diffusion. Climbing-image nudged elastic bands (NEBs) ran towards the likeliest neighbouring minima. A saddle was sought at each hump, and any that converged was relaxed down both sides, until saddles, or NEBs with no hump, joined the two ends, or a few rounds had run. The lowest hops found are given, with each sort of end in turn. Rates are from harmonic transition-state theory with quantum modes and no thermal expansion, times Skodje and Truhlar's tunnelling factor for a parabolic barrier. A prefactor is one saddle's rate divided by exp(−barrier/kT), so it includes the zero-point energy, which the barrier leaves out. Every method's rate has r²SCAN's prefactor, in which any other mode within 15 cm⁻¹ of zero counts as 15. The modes are the whole cell's, at the lower cutoff. Structures and charges are r²SCAN's. In, Ga and Zn count as bonded to O within 2.65, 2.35 and 2.5 Å, and to H within 2.45, 2.2 and 2.25. A bond to O is broken or made if it passes that by 0.15 Å on both sides. Coordinates are in Å from the O, the vacant site, the H or the middle of two H.", "film's_making": "The film is modelled by 8 cubic, periodic and stoichiometric cells of 168 atoms, with no surface and no hydrogen of their own. A learned potential cooled each from a melt, at 10 K/ps from 1,900 to 700 K, at no pressure. r²SCAN relaxed the cells to zero pressure, though a cube keeps a shear stress of about 1 GPa, and aged them: it put a vacancy (neutral, and +2) or a proton at each O, or a hydride beside each metal atom, relaxed, undid that and relaxed again, and kept any form that was over 0.04 eV lower with no O–O or metal–metal bond. A wider search can still find lower ones. A sputtered or ALD film isn't made so, and its structure may differ.", "known_errors": "At 34 sites r²SCAN's search was repeated with twice the effort and another seed. Of their 50 lowest barriers, 37 stayed within 0.05 eV. The rest moved by a median of 24%, and three several-fold, mostly as the defect began in another form. At the full cutoff and with opposite finite differences, 12 hops' r²SCAN prefactors moved by 0.08 of a decade (root mean square; 20%), but the harmonic approximation itself wasn't tested. Converged again in cells eight times as large, in r²SCAN at the lower cutoff, 61 barriers moved by 0.10 eV (root mean square; 12% of their mean), and most where the defect rearranges the film widely. Nine more had saddles whose filled level lay over r²SCAN's conduction edge or within 0.3 eV of it, and at least four of those ionised. Even with their electrons kept at the defect, the nine fell by 25% on average (17% in HSE06 at those structures), and two by over 75%. At the same structures, 31 r²SCAN barriers differed in VASP by 0.05 eV (root mean square; 6%). Against the RPA at the same structures, 36 barriers of defects with H were on average 12% lower in r²SCAN, and 7 to 8% in HSE06 and DD-PBE0, while HISS's scattered by 12%. For 24 of bare vacancies, the root mean square difference was 5% in HSE06 and DD-PBE0, 10% in r²SCAN and 14% in HISS. ", "lab_check": "We found no measured barrier or rate that is known to be this defect's, so these values are unchecked. Models of films' anneals and transistors' drift that were built on like calculations have missed their tests against measurements.", "cell": {"atoms": "In24 Ga24 Zn24 O96", "side_Å": 12.93, "film's_density_g/cm³": 5.84}, "site": "cell 2, site 89 (Ga2Zn), an O that was chosen at random, apart from its cell's others", "charges": [{"charge": "+2", "start": {"vacant_O_site_in_the_perfect_film": {"its_metals_(and_how_many_O_each_has)": "Ga at 1.84 Å (4 O), Ga at 1.89 Å (5 O), Zn at 1.93 Å (4 O)", "Bader_charge_e": -1.31, "electron's_potential_energy_over_the_mean_at_O_eV": 0.11}}, "search": "12 relaxations at neighbouring places, 18 NEBs and 27 saddles, after pooling with another search in this cell", "hops": [{"hop": "the vacancy moves", "saddles_on_the_way": 6, "film's_change": {"furthest_move": "O by 2.64 Å", "move_over_0.5_Å": "17 O, 5 Ga, 2 In and 1 Zn", "bonds_broken": "2 In–O, 5 Ga–O and 3 Zn–O", "bonds_made": "3 In–O, 4 Ga–O and 3 Zn–O"}, "saddle": {"its_unstable_mode_moves_most": "O", "moving_O's_metals": "Ga at 1.78 Å (4 O), Zn at 1.89 Å (4 O), Ga at 1.94 Å (5 O)", "atoms_within_3.5_Å_of_the_moving_O_xyz": "O 0.00 0.00 0.00; Ga -0.34 1.74 -0.15; Zn 1.73 -0.73 0.28; Ga -1.81 -0.68 0.08; O -1.77 -0.17 -1.75; O -2.00 1.59 0.67; O -1.46 -2.27 0.94; Ga -0.33 -0.38 -2.84; O 1.45 -2.53 -0.25; O 2.86 0.72 0.55; O 1.34 -1.69 2.19; O 0.32 2.78 1.28; Ga 0.24 -2.97 1.32; O 1.33 0.56 -2.97; O 0.43 3.01 -1.36; O -1.16 0.51 3.11; Ga -1.20 2.20 2.41", "imaginary_wavenumber_cm⁻¹": 36}, "end": {"metals_about_the_emptied_site": "Ga3"}, "end_over_the_start_eV": {"r²SCAN": 0.4, "HSE06": 0.44, "DD-PBE0": 0.44, "HISS": 0.4, "HSE06, relaxed": 0.43}, "barrier_eV": {"r²SCAN": 0.64, "HSE06": 0.69, "DD-PBE0": 0.68, "HISS": 0.62}, "barrier's_range_across_methods": {"eV": 0.07, "percent_of_their_mean": 11}, "zero-point_change_eV": 0.01, "other_saddles_that_slow_it": [{"over_r²SCAN's_highest_eV": {"r²SCAN": -0.02, "HSE06": 0.02, "DD-PBE0": 0.02, "HISS": 0.09}, "imaginary_wavenumber_cm⁻¹": 101, "zero-point_change_eV": 0.0, "prefactor_THz": {"100 °C": 1.2, "250 °C": 1.2, "400 °C": 1.2}}, {"over_r²SCAN's_highest_eV": {"r²SCAN": -0.02, "HSE06": -0.01, "DD-PBE0": -0.01, "HISS": 0.03}, "imaginary_wavenumber_cm⁻¹": 82, "zero-point_change_eV": 0.02, "prefactor_THz": {"100 °C": 0.21, "250 °C": 0.22, "400 °C": 0.23}}], "rates": {"100 °C": {"prefactor_THz": 1.3, "log10_of_the_rate_per_second": {"r²SCAN": 2.8, "HSE06": 1.9, "DD-PBE0": 2.0, "HISS": 2.2}, "range_in_decades": 0.9}, "250 °C": {"prefactor_THz": 1.5, "log10_of_the_rate_per_second": {"r²SCAN": 5.2, "HSE06": 4.6, "DD-PBE0": 4.7, "HISS": 4.8}, "range_in_decades": 0.6}, "400 °C": {"prefactor_THz": 1.6, "log10_of_the_rate_per_second": {"r²SCAN": 6.6, "HSE06": 6.1, "DD-PBE0": 6.1, "HISS": 6.3}, "range_in_decades": 0.5}}, "notes": ["At the saddle, a run in relaxed HSE06 failed.", "Its rates count the other saddles given too, while the barrier and the prefactor beside them are those of r²SCAN's highest alone. A height over it is from single points at both saddles, as the search left them, with spin tested only at a narrow gap."]}, {"hop": "the vacancy moves", "saddles_on_the_way": 6, "at_the_highest": "a rearrangement on the way", "film's_change": {"furthest_move": "O by 1.58 Å", "move_over_0.5_Å": "12 O, 4 Zn, 4 Ga and 2 In", "bonds_broken": "1 In–O, 4 Ga–O and 5 Zn–O", "bonds_made": "3 In–O, 4 Ga–O and 3 Zn–O"}, "saddle": {"its_unstable_mode_moves_most": "O", "moving_O's_metals": "Zn at 1.94 Å (4 O), In at 2.13 Å (6 O), In at 2.13 Å (6 O)", "atoms_within_3.5_Å_of_the_moving_O_xyz": "O 0.00 0.00 0.00; Zn 1.71 -0.84 -0.35; In -1.41 -1.57 -0.27; In 0.03 2.13 -0.02; O 0.61 -2.62 -0.13; Zn -0.32 0.55 -2.65; O 0.98 1.80 1.99; O 0.61 1.98 -2.02; O -2.03 2.07 -0.79; O -1.73 -0.80 -2.39; In 0.47 0.08 3.02; O -2.93 -0.44 0.80; O 3.26 0.17 0.28; O 1.60 -1.51 2.53; Ga 0.62 -2.87 1.69; O -1.20 -2.52 1.97", "imaginary_wavenumber_cm⁻¹": 77}, "end": {"metals_about_the_emptied_site": "Ga3Zn"}, "end_over_the_start_eV": {"r²SCAN": 0.41, "HSE06": 0.45, "DD-PBE0": 0.45, "HISS": 0.46}, "barrier_eV": {"r²SCAN": 0.77, "HSE06": 0.88, "DD-PBE0": 0.89, "HISS": 0.96, "HSE06, relaxed": 0.85}, "barrier's_range_across_methods": {"eV": 0.18, "percent_of_their_mean": 21}, "zero-point_change_eV": -0.03, "other_saddles_that_slow_it": [{"over_r²SCAN's_highest_eV": {"r²SCAN": -0.07, "HSE06": -0.12, "DD-PBE0": -0.12, "HISS": -0.15}, "imaginary_wavenumber_cm⁻¹": 116, "zero-point_change_eV": -0.02, "prefactor_THz": {"100 °C": 5.7, "250 °C": 5.2, "400 °C": 5.0}}, {"over_r²SCAN's_highest_eV": {"r²SCAN": -0.08, "HSE06": -0.1, "DD-PBE0": -0.11, "HISS": -0.13}, "imaginary_wavenumber_cm⁻¹": 40, "zero-point_change_eV": -0.01, "prefactor_THz": {"100 °C": 1.7, "250 °C": 1.6, "400 °C": 1.6}}, {"over_r²SCAN's_highest_eV": {"r²SCAN": -0.09, "HSE06": -0.14, "DD-PBE0": -0.16, "HISS": -0.23}, "imaginary_wavenumber_cm⁻¹": 41, "zero-point_change_eV": 0.01, "prefactor_THz": {"100 °C": 1.3, "250 °C": 1.3, "400 °C": 1.3}}], "rates": {"100 °C": {"prefactor_THz": 10.0, "log10_of_the_rate_per_second": {"r²SCAN": 2.2, "HSE06": 0.9, "DD-PBE0": 0.8, "HISS": 0.1, "HSE06, relaxed": 1.4}, "range_in_decades": 2.2}, "250 °C": {"prefactor_THz": 9.3, "log10_of_the_rate_per_second": {"r²SCAN": 5.0, "HSE06": 4.1, "DD-PBE0": 4.1, "HISS": 3.6, "HSE06, relaxed": 4.5}, "range_in_decades": 1.4}, "400 °C": {"prefactor_THz": 8.8, "log10_of_the_rate_per_second": {"r²SCAN": 6.5, "HSE06": 5.9, "DD-PBE0": 5.8, "HISS": 5.5, "HSE06, relaxed": 6.2}, "range_in_decades": 1.0}}, "notes": ["At the end, relaxing in HSE06 led to another structure, with a move of 0.5 Å, so that has no value.", "Its rates count the other saddles given too, while the barrier and the prefactor beside them are those of r²SCAN's highest alone. A height over it is from single points at both saddles, as the search left them, with spin tested only at a narrow gap. Relaxed HSE06 takes HSE06's."]}, {"hop": "the vacancy moves", "saddles_on_the_way": 1, "film's_change": {"furthest_move": "O by 2.14 Å", "move_over_0.5_Å": "3 O", "bonds_broken": "1 In–O, 1 Ga–O and 2 Zn–O", "bonds_made": "1 Ga–O and 1 Zn–O"}, "saddle": {"its_unstable_mode_moves_most": "O", "moving_O's_metals": "Ga at 1.84 Å (4 O), Zn at 1.86 Å (4 O), Ga at 2.17 Å (5 O)", "atoms_within_3.5_Å_of_the_moving_O_xyz": "O 0.00 0.00 0.00; Ga -1.73 -0.58 0.23; Zn 1.58 0.33 0.93; Ga -0.11 0.12 -2.17; O -1.81 -0.35 -1.61; Ga 0.02 2.55 -0.17; O 0.51 1.84 -1.76; O 0.95 2.29 1.43; O -1.54 -2.01 1.34; O 1.39 -1.11 2.40; O 0.93 -1.37 -2.52; O -1.55 2.58 0.84; Ga 0.07 -2.40 2.03; O 3.20 0.87 0.24", "imaginary_wavenumber_cm⁻¹": 82}, "end": {"metals_about_the_emptied_site": "InGaZn2"}, "end_over_the_start_eV": {"r²SCAN": 0.29, "HSE06": 0.22, "DD-PBE0": 0.19, "HISS": 0.01, "HSE06, relaxed": 0.22}, "barrier_eV": {"r²SCAN": 1.05, "HSE06": 0.97, "DD-PBE0": 0.93, "HISS": 0.74, "HSE06, relaxed": 0.97}, "barrier's_range_across_methods": {"eV": 0.31, "percent_of_their_mean": 33}, "zero-point_change_eV": 0.07, "rates": {"100 °C": {"prefactor_THz": 1.1, "log10_of_the_rate_per_second": {"r²SCAN": -2.1, "HSE06": -1.0, "DD-PBE0": -0.5, "HISS": 2.0, "HSE06, relaxed": -1.1}, "range_in_decades": 4.2}, "250 °C": {"prefactor_THz": 1.7, "log10_of_the_rate_per_second": {"r²SCAN": 2.1, "HSE06": 2.9, "DD-PBE0": 3.3, "HISS": 5.1, "HSE06, relaxed": 2.8}, "range_in_decades": 3.0}, "400 °C": {"prefactor_THz": 2.0, "log10_of_the_rate_per_second": {"r²SCAN": 4.5, "HSE06": 5.1, "DD-PBE0": 5.4, "HISS": 6.8, "HSE06, relaxed": 5.0}, "range_in_decades": 2.3}}}]}, {"charge": "0", "start": {"vacant_O_site_in_the_perfect_film": {"its_metals_(and_how_many_O_each_has)": "Ga at 1.84 Å (4 O), Ga at 1.89 Å (5 O), Zn at 1.93 Å (4 O)", "Bader_charge_e": -1.31, "electron's_potential_energy_over_the_mean_at_O_eV": 0.11}, "trapped_electrons": {"of_the_highest_filled_level": "Ga with 3 O has 36% (and gains 1.03 e), Zn with 4 O has 10% (and gains 0.13 e)", "closest_of_those_metals": "Ga–Zn at 2.54 Å, against 4.19 in the perfect film"}}, "search": "13 relaxations at neighbouring places, 37 NEBs and 39 saddles", "ionising": "It can give electrons to the conduction band. In r²SCAN the lowest such way found has its top 0.77 eV over the start. That is only an upper bound, and has no rate, since the band lies well over its true edge at this k-point.", "hops": [{"hop": "the vacancy moves", "saddles_on_the_way": 1, "film's_change": {"furthest_move": "O by 1.82 Å", "move_over_0.5_Å": "6 O and 2 Ga", "bonds_broken": "4 Ga–O and 1 Zn–O", "bonds_made": "3 Ga–O and 1 Zn–O"}, "saddle": {"its_unstable_mode_moves_most": "O", "moving_O's_metals": "Ga at 1.90 Å (4 O), Ga at 1.99 Å (3 O), Zn at 2.19 Å (4 O), Ga at 2.28 Å (5 O)", "atoms_within_3.5_Å_of_the_moving_O_xyz": "O 0.00 0.00 0.00; Ga -0.36 1.58 -0.98; Ga -1.44 -1.04 -0.90; Zn 2.02 0.27 -0.79; Ga 0.81 -2.08 0.49; O -1.17 0.47 -2.37; O 1.90 -1.08 1.59; O 2.04 -1.64 -1.05; O 1.13 1.55 -2.10; O -0.43 1.45 2.55; O -1.46 2.60 0.05; In 1.28 0.35 2.93; O -3.21 -0.06 -0.76; Ga -0.32 2.97 1.55; O 1.08 3.30 0.41", "imaginary_wavenumber_cm⁻¹": 84}, "end": {"trapped_electrons": {"in_a_bond_whose_level_is_mixed_with_r²SCAN's_highest_valence_state,_or_lies_under_it": "Ga with 3 O (and gains 0.63 e), Ga with 3 O (and gains 0.61 e)", "closest_of_those_metals": "Ga–Ga at 2.60 Å, against 3.13 in the perfect film"}, "metals_about_the_emptied_site": "Ga2Zn"}, "end_over_the_start_eV": {"r²SCAN": 0.03, "HSE06": 0.01, "DD-PBE0": -0.02, "HISS": -0.04, "HSE06, relaxed": 0.01}, "barrier_eV": {"r²SCAN": 0.63, "HSE06": 0.68, "DD-PBE0": 0.7, "HISS": 0.83, "HSE06, relaxed": 0.69}, "barrier's_range_across_methods": {"eV": 0.21, "percent_of_their_mean": 29}, "zero-point_change_eV": -0.03, "rates": {"100 °C": {"prefactor_THz": 3.4, "log10_of_the_rate_per_second": {"r²SCAN": 4.1, "HSE06": 3.3, "DD-PBE0": 3.1, "HISS": 1.3, "HSE06, relaxed": 3.3}, "range_in_decades": 2.8}, "250 °C": {"prefactor_THz": 3.0, "log10_of_the_rate_per_second": {"r²SCAN": 6.4, "HSE06": 5.9, "DD-PBE0": 5.7, "HISS": 4.4, "HSE06, relaxed": 5.9}, "range_in_decades": 2.0}, "400 °C": {"prefactor_THz": 2.8, "log10_of_the_rate_per_second": {"r²SCAN": 7.8, "HSE06": 7.3, "DD-PBE0": 7.2, "HISS": 6.2, "HSE06, relaxed": 7.3}, "range_in_decades": 1.5}}}, {"hop": "the vacancy moves", "saddles_on_the_way": 2, "film's_change": {"furthest_move": "O by 3.78 Å", "move_over_0.5_Å": "6 O, 2 Ga and 1 Zn", "bonds_broken": "2 In–O, 4 Ga–O and 2 Zn–O", "bonds_made": "4 Ga–O and 2 Zn–O"}, "saddle": {"its_unstable_mode_moves_most": "O", "moving_O's_metals": "Ga at 1.85 Å (3 O), Ga at 1.88 Å (4 O), Ga at 2.25 Å (4 O)", "atoms_within_3.5_Å_of_the_moving_O_xyz": "O 0.00 0.00 0.00; Ga -0.28 -1.69 -0.72; Ga 1.42 0.98 -0.76; Ga -2.11 -0.38 0.66; O 0.64 2.49 0.03; O 0.17 -1.32 -2.50; O 1.17 0.28 2.57; Ga 1.39 1.87 1.70; O 2.42 -0.18 -1.70; O -1.83 -0.16 2.46; O 0.60 -3.02 0.16; O -1.59 1.51 -2.26; In -1.37 2.81 -0.44; O -2.89 1.38 0.42; O 2.86 1.73 0.50", "imaginary_wavenumber_cm⁻¹": 76}, "end": {"trapped_electrons": {"in_a_bond_whose_level_is_mixed_with_r²SCAN's_highest_valence_state,_or_lies_under_it": "Ga with 3 O (and gains 0.71 e), Ga with 3 O (and gains 0.52 e)", "closest_of_those_metals": "Ga–Ga at 2.60 Å, against 3.33 in the perfect film"}, "metals_about_the_emptied_site": "InGa2"}, "end_over_the_start_eV": {"r²SCAN": 0.18, "HSE06": 0.15, "DD-PBE0": 0.14, "HISS": 0.17, "HSE06, relaxed": 0.16}, "barrier_eV": {"r²SCAN": 2.33, "HSE06": 2.34, "DD-PBE0": 2.39, "HISS": 2.63, "HSE06, relaxed": 2.35}, "barrier's_range_across_methods": {"eV": 0.3, "percent_of_their_mean": 12}, "zero-point_change_eV": -0.04, "rates": {"100 °C": {"prefactor_THz": 15.0, "log10_of_the_rate_per_second": {"r²SCAN": -18.3, "HSE06": -18.5, "DD-PBE0": -19.1, "HISS": -22.3, "HSE06, relaxed": -18.6}, "range_in_decades": 4.0}, "250 °C": {"prefactor_THz": 13.0, "log10_of_the_rate_per_second": {"r²SCAN": -9.3, "HSE06": -9.5, "DD-PBE0": -9.9, "HISS": -12.2, "HSE06, relaxed": -9.5}, "range_in_decades": 2.9}, "400 °C": {"prefactor_THz": 12.0, "log10_of_the_rate_per_second": {"r²SCAN": -4.4, "HSE06": -4.5, "DD-PBE0": -4.8, "HISS": -6.6, "HSE06, relaxed": -4.5}, "range_in_decades": 2.2}}}]}], "note_on_the_runs": "A run of rough relaxations has up to four, with the time of all and the steps of the longest.", "run_times": ["rough r²SCAN relaxations of a search, in our DFT code, 7 runs (167 atoms): 40 to 351 s each on 8 vCPUs (AMD EPYC).", "rough r²SCAN bands, with their saddles and descents, in our DFT code, 55 runs (167 atoms): 87 to 2,527 s each on 8 vCPUs (AMD EPYC, Intel Xeon).", "a rough r²SCAN saddle and its descents, in our DFT code, 6 runs (167 atoms): 349 to 772 s each on 4 vCPUs (AMD EPYC 9755, Intel Xeon).", "r²SCAN saddle search and single point, in our DFT code, 6 runs (167 atoms): 181 to 1,502 s each on 8 vCPUs (AMD EPYC, Intel Xeon).", "single points in HSE06, DD-PBE0, HISS, with the search for lower states, in our DFT code, 3 runs (167 atoms): 49 to 59 s each on one H100.", "r²SCAN relaxation and single point, in our DFT code, 5 runs (167 atoms): 188 to 254 s each on 8 vCPUs (AMD EPYC).", "single points in HSE06, DD-PBE0, HISS, with the search for lower states, in our DFT code, 7 runs (167 atoms): 38 to 48 s each on one H200.", "HSE06 relaxation and single point, in our DFT code, 4 runs (167 atoms): 23 to 25 s each on one H200.", "the whole cell's rough r²SCAN force constants, by finite differences, in our DFT code, 4 runs (167 atoms): 165 to 184 s each on one H200.", "the whole cell's rough r²SCAN force constants, by finite differences, in our DFT code, 9 runs (167 atoms): 172 to 232 s each on one H100.", "HSE06 saddle search and single point, in our DFT code, 3 runs (167 atoms): 27 to 59 s each on one H200.", "HSE06 saddle search and single point, in our DFT code (167 atoms): 29 s on one H100.", "HSE06 relaxation and single point, in our DFT code (167 atoms): 25 s on one H100.", "single points in r²SCAN, HSE06, DD-PBE0, HISS, with the search for lower states, in our DFT code, 8 runs (167 atoms): 40 to 55 s each on one H100."]}